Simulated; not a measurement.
{"material": "amorphous Al₅₄Sr₂₉Si₁₇ oxide", "family": "silicate, aluminate and oxynitride glasses", "design": {"Al": 54, "Mg": 0, "Sr": 29, "La": 0, "Y": 0, "Sc": 0, "Ta": 0, "Ti": 0, "nitrogen": 0}, "nominal_atomic_percent": {"Al": 22.13, "Sr": 11.88, "Si": 6.97, "O": 59.02}, "method": "One small cell of this glass, which a learned potential quenched from the melt. r²SCAN in the DFT code relaxed the atoms without spin, in a cell whose volume the potential had set, and HSE06 was run on the result. A gap lies between a cell's highest filled and lowest empty levels at Γ, so tail and defect states count. The formation energy is from the elements' crystals and O₂ and N₂ molecules, with no correction. The quench is many orders of magnitude faster than any real melt's, and the glass has no hydrogen or pores, so a deposited film may be denser or lighter. This composition may crystallise or unmix when it is really melted.", "check_against_measurements": "None of these values has been checked against measurements.", "atoms_in_the_cell": {"Al": 18, "O": 48, "Si": 6, "Sr": 9}, "shows_crystalline_order": false, "formation_energy_ev_per_atom": -3.149, "r2scan_gap_ev": 3.821, "hse06_gap_ev": 4.853, "relaxation": {"converged": true, "steps": 7, "energy_change_ev": -0.088, "largest_force_left_ev_per_angstrom": 0.026}, "structure_from_the_learned_potential": {"cubic_cell_side_angstrom": 10.438, "positions_angstrom": {"Al": [[3.635, 10.016, 10.291], [0.237, 0.267, 6.523], [1.246, 7.888, 5.564], [10.415, 5.977, 7.704], [3.242, 0.523, 7.925], [6.694, 5.547, 2.14], [7.916, 1.426, 4.587], [5.466, 10.32, 5.675], [5.653, 5.151, 5.136], [9.718, 4.694, 1.878], [7.624, 2.572, 1.571], [4.663, 2.666, 6.949], [4.462, 7.868, 1.834], [1.499, 2.79, 6.182], [9.824, 9.589, 3.801], [9.026, 7.637, 1.561], [4.242, 7.908, 4.8], [6.821, 4.606, 8.074]], "O": [[2.74, 8.616, 5.248], [10.11, 4.419, 3.564], [6.755, 5.575, 3.887], [4.743, 0.87, 4.38], [2.566, 3.986, 0.093], [8.086, 3.357, 8.126], [3.548, 1.218, 9.603], [4.95, 0.868, 7.111], [10.291, 9.193, 5.531], [6.707, 3.999, 1.363], [7.006, 1.268, 0.612], [2.07, 9.871, 0.659], [6.969, 5.947, 9.244], [0.672, 4.978, 8.983], [4.208, 6.13, 4.92], [6.427, 5.574, 6.646], [2.704, 7.778, 2.162], [9.737, 5.441, 6.14], [3.578, 9.326, 8.659], [4.126, 3.008, 2.834], [1.455, 0.206, 7.785], [1.163, 7.145, 7.135], [0.901, 1.385, 5.335], [8.486, 5.967, 1.756], [5.319, 8.609, 6.02], [0.762, 5.332, 1.19], [0.164, 3.048, 7.298], [6.757, 2.139, 3.353], [0.846, 6.635, 4.367], [9.294, 7.066, 8.545], [9.214, 0.928, 7.424], [0.924, 9.762, 2.981], [5.196, 3.314, 5.295], [4.872, 9.198, 0.744], [9.341, 3.016, 1.447], [5.361, 3.606, 8.219], [7.028, 8.392, 8.227], [0.216, 8.106, 1.099], [8.478, 2.681, 5.605], [2.929, 2.397, 7.134], [7.997, 8.134, 0.217], [2.551, 6.635, 9.885], [8.689, 8.457, 3.094], [7.174, 0.04, 5.337], [1.586, 4.208, 5.169], [5.104, 8.434, 3.358], [9.093, 0.719, 3.52], [5.174, 6.296, 1.603]], "Si": [[1.511, 8.823, 1.794], [5.133, 2.346, 3.87], [9.054, 2.568, 7.094], [1.689, 5.331, 10.24], [0.274, 5.184, 4.855], [7.816, 7.36, 9.203]], "Sr": [[4.687, 7.272, 8.121], [1.172, 2.385, 9.422], [0.716, 1.93, 3.026], [4.751, 3.151, 0.238], [7.671, 7.631, 5.681], [6.717, 9.942, 2.303], [2.843, 5.31, 2.945], [7.097, 0.336, 8.808], [1.116, 8.476, 9.128]]}}, "structure_relaxed_by_dft": {"cubic_cell_side_angstrom": 10.438, "positions_angstrom": {"Al": [[3.635, 10.007, 10.286], [0.256, 0.269, 6.51], [1.256, 7.877, 5.567], [10.437, 5.956, 7.698], [3.237, 0.516, 7.936], [6.677, 5.528, 2.129], [7.904, 1.439, 4.581], [5.442, 10.327, 5.655], [5.655, 5.153, 5.139], [9.705, 4.71, 1.889], [7.628, 2.58, 1.524], [4.664, 2.669, 6.947], [4.483, 7.888, 1.859], [1.508, 2.802, 6.177], [9.833, 9.584, 3.803], [9.043, 7.628, 1.558], [4.235, 7.917, 4.807], [6.837, 4.604, 8.062]], "O": [[2.731, 8.632, 5.235], [10.085, 4.404, 3.574], [6.743, 5.501, 3.869], [4.708, 0.892, 4.378], [2.537, 3.976, 0.137], [8.101, 3.345, 8.121], [3.543, 1.216, 9.613], [4.931, 0.865, 7.11], [10.304, 9.196, 5.533], [6.696, 3.995, 1.316], [7.039, 1.254, 0.585], [2.066, 9.849, 0.642], [6.969, 5.928, 9.248], [0.676, 4.977, 9.004], [4.215, 6.141, 4.932], [6.434, 5.584, 6.646], [2.727, 7.802, 2.194], [9.758, 5.414, 6.147], [3.567, 9.318, 8.655], [4.17, 3.07, 2.827], [1.45, 0.206, 7.793], [1.179, 7.136, 7.139], [0.922, 1.392, 5.336], [8.468, 5.971, 1.759], [5.298, 8.624, 6.039], [0.748, 5.354, 1.209], [0.171, 3.049, 7.288], [6.749, 2.129, 3.336], [0.842, 6.628, 4.368], [9.28, 7.039, 8.504], [9.219, 0.927, 7.404], [0.929, 9.757, 2.983], [5.198, 3.317, 5.305], [4.872, 9.22, 0.76], [9.346, 3.019, 1.452], [5.385, 3.588, 8.219], [7.022, 8.37, 8.227], [0.241, 8.081, 1.108], [8.476, 2.692, 5.594], [2.927, 2.41, 7.145], [8.034, 8.122, 0.191], [2.555, 6.624, 9.917], [8.689, 8.472, 3.081], [7.144, 0.063, 5.33], [1.59, 4.197, 5.14], [5.134, 8.448, 3.387], [9.102, 0.721, 3.544], [5.166, 6.305, 1.61]], "Si": [[1.522, 8.818, 1.802], [5.135, 2.362, 3.869], [9.063, 2.572, 7.081], [1.678, 5.329, 10.266], [0.274, 5.176, 4.848], [7.819, 7.335, 9.19]], "Sr": [[4.651, 7.243, 8.147], [1.16, 2.415, 9.416], [0.675, 1.978, 3.06], [4.74, 3.166, 0.222], [7.643, 7.635, 5.708], [6.712, 9.961, 2.308], [2.877, 5.339, 2.929], [7.064, 0.305, 8.784], [1.108, 8.454, 9.136]]}}, "run_times": ["a learned potential's quench at 7 K/ps in LAMMPS, 4 melts to a run, 4 runs (398 to 400 atoms): 3,907 to 4,513 s each on 4 vCPUs (AMD EPYC).", "a learned potential's quench of 6 small cells in LAMMPS (81 atoms): 261 s on 4 vCPUs (AMD EPYC).", "r²SCAN relaxation, 6 runs (80 to 83 atoms): 29 to 86 s each on 16 vCPUs (AMD EPYC).", "r²SCAN single point, 6 runs (80 to 83 atoms): 8 to 12 s each on 16 vCPUs (AMD EPYC).", "HSE06 single point, 6 runs (80 to 83 atoms): 12 to 45 s each on 16 vCPUs (AMD EPYC, Intel Xeon)."]}